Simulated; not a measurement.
{"formula": "Gd2TcGa6", "space_group": "Fm-3m", "property": "plasma frequency and Fermi velocity", "method": {"name": "r²SCAN", "program": "The DFT code and BoltzTraP2 26.3.1", "known_error": "In our tests on 28 metals, its plasma frequencies missed the measured ones by 13% in the median and were mostly too high, most of all in the magnets Fe and FeSn, at 1.7 and 2.6 times the measured."}, "notes": ["BoltzTraP2 interpolated the bands from 120 irreducible k-points. The sums over the Fermi surface are at 300 K, without spin–orbit coupling. The plasma frequency is Drude's, unscreened. All electrons are taken to have one mean free path λ, which isn't calculated. Correlations that make electrons heavier are left out.", "These are the figures of the magnetic order that is given, and can change much with that order.", "The remaining notes are on the crystal's structure and ground state.", "r²SCAN can give a metal moments that are too large, or that the real one lacks, and can choose the wrong order."], "caution": "The crystal's structure or ground state is in some doubt; see the notes after the results.", "values": {"plasma_frequency_eV": 4.12, "rms_fermi_velocity_1e5_m_per_s": 5.92, "resistivity_times_mean_free_path_1e-16_ohm_m2": 18.5, "spin_polarisation_of_current_percent": -14}, "structure": {"cell": {"a": 8.789}, "sites": [["Gd", "8c", 0.25, 0.25, 0.25], ["Tc", "4a", 0, 0, 0], ["Ga", "24e", 0.2859, 0, 0]], "relaxed_in": "r²SCAN", "starting_structure": "a guess, made by putting other elements into another crystal's structure, and relaxing or resizing it with learned potentials"}, "ground_state": {"method": "r²SCAN", "program": "dft", "energy_above_hull_meV_per_atom": 17, "magnetic_order": "ferrimagnetic", "kind_of_order_is_decided_in_this_method": false}, "notes_on_the_results": {"notes": ["The mean plasma frequency is 2.70 eV for the majority spin and 3.12 eV for the minority spin, which add in squares. In these sums the two spins have 0.21 and 0.14 states per eV and atom, with root-mean-square velocities of 5.06 and 6.97 × 10⁵ m/s. With one relaxation time, the current's spin polarisation is 14%, in favour of the minority spin.", "The remaining notes are on the crystal's structure and ground state.", "The magnetic order is undecided, since the lowest states are too close to rank with confidence."]}, "run_times": {"this_property": ["r²SCAN single point with band energies (9 atoms, 8×8×8 k-mesh, bands at 22 k-points, spin-polarised): 30 s on 4 vCPUs (Intel Xeon).", "r²SCAN single point with band energies, 4 runs (9 atoms, 8×8×8 k-mesh, spin-polarised): from 21 s (bands at 120 k-points) to 1.9 min (bands at 320 k-points) on 16 vCPUs (Intel Xeon), summing to 4.4 min.", "BoltzTraP2, band interpolation and Boltzmann transport, 3 runs (9 atoms, 10 bands): from 9 s (22 irreducible k-points) to 18 s (120 irreducible k-points) on 4 vCPUs (AMD EPYC), summing to 40 s.", "Together these used 75 vCPU-minutes."]}}